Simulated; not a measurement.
{"series": "Thermal ALD on Mo(111) with HCOOH", "what_changes": "the metal's precursor", "about": "These values are gathered from the members' own records, and the series may have further members that aren't given here. A pair of members is compared in the methods that have both. The methods disagree on it if two put it in opposite orders, each by more than any stated margin, and it's otherwise too close to tell if one is within that margin. Signs are counted likewise. A percentage is null where the mean size is within the margin. Agreement between methods doesn't show that they're right.", "quantities": [{"quantity": "the lowest temperature at which the film grows, limited or not, in K", "methods_and_checks": ["Our own mean-field simulations of thermal ALD on one face of the film, every 25 °C from 50 to 650 °C, with rate constants from plane-wave DFT: rev-vdW-DF2's structures and vibrations, and each functional's single points. Doses are 10 Pa of the precursor for 2 s and 100 Pa of each co-reactant for 10 s. optB88-vdW is close kin to rev-vdW-DF2, and RPBE has no dispersion, which can give a molecule a false barrier to landing. The model has only the film's own surface and buries free carbon only where a quantity says so, so it can miss the decomposition that ends a real window. It assumes that by-products never return, so that an uphill cycle can run, that a dose of Si or B limits itself, and that just one layer of a compound film can react in a cycle, and mixes freely. It also assumes that H and a co-reactant's own species don't crowd the precursor's, though in DFT's layers they do. Many windows rest on that, so a note gives rev-vdW-DF2's value with shared crowding where it differs. Each cycle has its own list of steps, whose choice can change a carbon-bearing precursor's growth hundreds of times, and decide whether there is any. A full layer can jam, since a step's products need their whole size in it, which can give a false lack of growth. Growth can be very sensitive to those sizes: making one residue 7% smaller cut one cycle's a hundredfold, and giving fragments that differ only in H their own sizes, in place of one, moved some onsets by over 200 K, in several functionals alike. Growth counts as the film's where it's near its composition, the precursor doesn't go on depositing with its residues, and no one foreign solid stays favoured, with over one atom a nm² of its foreign elements on the face, through all the doses (in unlimited growth, the precursor's) of the last cycle, or of most of the last ones where they swing. One usually is after some dose, so a real film may be impure. Growth doesn't count as self-limited where a longer dose of the precursor, or of a co-reactant with Al or Zn, was found to raise the deposit steeply, to several layers. All four functionals put every checked deposition from a halide, a carbonyl or RuO4 too far uphill, by about half of its enthalpy's mean size, so a lack of growth, or etching, may be false even where they agree. This model missed our pass mark against published processes (70% of each outcome right, and temperatures within 50 K, better than guessing their median and 75% in order). So did an earlier version, whose cases guided its changes. It ran at its own doses, on flat faces, and is fitted to no case, but wasn't built blind to any. Growth counted, self-limited or not, at any temperature that the paper tried, unless one foreign solid stayed favoured. The figures are rev-vdW-DF2's. Its new cases are too few for a pass. Of 6 processes that grew the metal, it grew it in 3, but all of those are just old cases with one more dose. In 6 that grew an oxide or a nitride, it grew no metal, but nothing else either. For 7 precursors, its temperatures of decomposition were a mean 219 K from the published ones (42% of the absolute temperature; +162 K with its sign), or 120 K (23%; +40 K) if their carbon can become graphite, against 85 K for guessing their median. Many of the published ones are only upper bounds, and one is disputed. On the old cases, which are no test of the changes, it grew the metal in 19 of the 24 that did (RPBE in 4, and rev-vdW-DF2 in 2 if every adsorbate crowds every other), and wrongly in 3 of the 11 that didn't. It was off by 78 K (16%; +58 K) in 18 lowest reported temperatures of growth, against 47 K for guessing, and by 267 K (50%; +255 K) in 8 of decomposition, or 126 K (24%; +37 K) with graphite, against 86 K. Temperatures outside 50 to 650 °C count as those ends, and without graphite 9 of the 15 precursors didn't decompose below 650 °C. Most of the processes that grew the metal burn the ligands of Ru, Rh or Ir, and none confirms the model's growth from a chloride, or of a silicide or an aluminide. The model also missed our pass mark on published processes for Co, Cu, Ni, Pt, W and four nitrides, with no silicide or aluminide among them. They were listed beforehand, but the model was then changed after runs on closely related cycles, and a few weren't calculated. In rev-vdW-DF2 it grew the metal in 13 of 15 that did (7 if every adsorbate crowds every other, and 4 in RPBE), though two of those were only a Cu precursor's own decomposition. The count stayed at 13 until more of nitrogen's steps were added, which made it 14, but that came after these results had been seen, so the gain is no test. It grew the metal in just 2 of 12 more that had been set aside as poorer tests. It grew a conducting nitride in 2 of 10 that did, and only from 450 °C. Of 28 that gave an oxide, another nitride or nothing, it wrongly grew the conductor in 11 (4 with that crowding), and nothing in 14. With O₂ or O₃ as the only co-reactant, all 12 processes of Co, Cu, Ni and W really gave oxides, but it gave the metal in 7. It was off by a mean 122 K (23% of the absolute temperature; +89 K with its sign) in 11 lowest reported temperatures of growth, most of all on the nitrides, against 79 K for guessing their median. In 11 temperatures of decomposition, many only bounds and none on Cu or Ni, it was off by 264 K (51%; +264 K), or 135 K (26%; +84 K) with graphite, against 66 K. Those figures count as 650 °C the 2 that didn't grow below that, and the 7 that didn't decompose (1 with graphite)."], "members": [{"member": "Mo((CH3)3CN)2(N(CH3)2)2", "note": "None up to 923 K in RPBE. With shared crowding, none. The cycles already deposit from 498 K in rev-vdW-DF2 (solid Mo2C), 523 K in r²SCAN+rVV10 (solid MoC) and 448 K in optB88-vdW (solid MoO2), and only the favouring of that solid keeps this from counting. How much of it would form wasn't calculated. The precursor's carbon has no sink in the model's main runs, so any that stays shuts the face, and limits the growth by assumption. A lack of deposition by the precursor alone, or a window's upper end, is therefore no sign that it's stable. In the other limit, if its carbon can also become graphite with no barrier, which may be too easy, the precursor alone first goes on depositing at 225 °C in rev-vdW-DF2. Only bare C atoms and chains become graphite, so any other fragments can jam the face, and delay that by over 100 K. At 225 to 250 °C in optB88-vdW the cycles don't settle, but swing, and their mean is given. Such swings need the model's uniform layer, and may not be real. Near or below the simulated amounts of N* and O*, DFT's layers rebuild the face or react, so their saturation is unsure, and a real face may go on reacting.", "rev-vdW-DF2": 823.0, "r²SCAN+rVV10": 823.0, "optB88-vdW": 873.0}, {"member": "Mo(C6H6)2", "note": "None up to 923 K in RPBE. With shared crowding, none. The cycles already deposit from 448 K in rev-vdW-DF2 (solid MoO2), 523 K in r²SCAN+rVV10 (solid MoC) and 448 K in optB88-vdW (solid MoO2), and only the favouring of that solid keeps this from counting. How much of it would form wasn't calculated. The precursor's carbon has no sink in the model's main runs, so any that stays shuts the face, and limits the growth by assumption. A lack of deposition by the precursor alone, or a window's upper end, is therefore no sign that it's stable. In the other limit, if its carbon can also become graphite with no barrier, which may be too easy, the precursor alone first goes on depositing at 250 °C in rev-vdW-DF2. Only bare C atoms and chains become graphite, so any other fragments can jam the face, and delay that by over 100 K. Near or below the simulated amounts of O*, DFT's layers rebuild the face or react, so their saturation is unsure, and a real face may go on reacting.", "rev-vdW-DF2": 823.0, "r²SCAN+rVV10": 823.0, "optB88-vdW": 873.0}, {"member": "Mo(CH2CHCH2)Cp(CO)2", "note": "With shared crowding, none. How much of it would form wasn't calculated. As the precursor lands, a ligand already lets go of much of its hold on the metal, so its binding includes that, and its first barriers aren't those of the whole molecule. Whether a search finds such a form is partly chance, and can make similar precursors' binding differ by over 2 eV. The precursor's carbon has no sink in the model's main runs, so any that stays shuts the face, and limits the growth by assumption. A lack of deposition by the precursor alone, or a window's upper end, is therefore no sign that it's stable. In the other limit, if its carbon can also become graphite with no barrier, which may be too easy, the precursor alone first goes on depositing at 150 °C in rev-vdW-DF2. Only bare C atoms and chains become graphite, so any other fragments can jam the face, and delay that by over 100 K. At 175 to 200 °C in rev-vdW-DF2; 200 to 275 °C in r²SCAN+rVV10; 175 °C in optB88-vdW the cycles don't settle, but swing, and their mean is given. Such swings need the model's uniform layer, and may not be real. Near or below the simulated amounts of O*, DFT's layers rebuild the face or react, so their saturation is unsure, and a real face may go on reacting.", "rev-vdW-DF2": 823.0, "r²SCAN+rVV10": 823.0, "optB88-vdW": 873.0, "RPBE": 673.0}, {"member": "Mo(CO)6", "note": "None up to 923 K in rev-vdW-DF2, r²SCAN+rVV10, optB88-vdW and RPBE. The cycles already deposit from 348 K in rev-vdW-DF2 (solid MoO2), 348 K in optB88-vdW (solid MoO2) and 373 K in RPBE (solid Mo2C), and only the favouring of that solid keeps this from counting. How much of it would form wasn't calculated. At 200 °C in RPBE the deposit rises in step with the precursor's dose, though the precursor alone deposits almost nothing. That run has only the shared steps, and may crowd the precursor's own O, N or Si differently, so either result may be false. The precursor's carbon has no sink in the model's main runs, so any that stays shuts the face, and limits the growth by assumption. A lack of deposition by the precursor alone, or a window's upper end, is therefore no sign that it's stable. In the other limit, if its carbon can also become graphite with no barrier, which may be too easy, the precursor alone first goes on depositing at 100 °C in rev-vdW-DF2. Only bare C atoms and chains become graphite, so any other fragments can jam the face, and delay that by over 100 K. In r²SCAN+rVV10 the equations couldn't be integrated at some temperatures up to 400 °C, which count as giving no growth. At 50 °C in rev-vdW-DF2 the cycles don't settle, but swing, and their mean is given. Such swings need the model's uniform layer, and may not be real. Near or below the simulated amounts of O*, DFT's layers rebuild the face or react, so their saturation is unsure, and a real face may go on reacting."}, {"member": "Mo(N(CH3)2)4", "note": "None up to 923 K in RPBE. With shared crowding, none. How much of it would form wasn't calculated. The precursor's carbon has no sink in the model's main runs, so any that stays shuts the face, and limits the growth by assumption. A lack of deposition by the precursor alone, or a window's upper end, is therefore no sign that it's stable. In the other limit, if its carbon can also become graphite with no barrier, which may be too easy, the precursor alone first goes on depositing at 225 °C in rev-vdW-DF2. Only bare C atoms and chains become graphite, so any other fragments can jam the face, and delay that by over 100 K. At 175 °C in rev-vdW-DF2 the cycles don't settle, but swing, and their mean is given. Such swings need the model's uniform layer, and may not be real. Near or below the simulated amounts of N* and O*, DFT's layers rebuild the face or react, so their saturation is unsure, and a real face may go on reacting.", "rev-vdW-DF2": 823.0, "r²SCAN+rVV10": 823.0, "optB88-vdW": 873.0}, {"member": "Mo(PhEt)2", "note": "None up to 923 K in rev-vdW-DF2, optB88-vdW and RPBE. How much of it would form wasn't calculated. At 475 to 525 °C in rev-vdW-DF2; 275 to 325, 500 and 550 °C in r²SCAN+rVV10; 500 °C in optB88-vdW the deposit rises in step with the precursor's dose, though the precursor alone deposits almost nothing. That run has only the shared steps, and may crowd the precursor's own O, N or Si differently, so either result may be false. As the precursor lands, a ligand already lets go of much of its hold on the metal, so its binding includes that, and its first barriers aren't those of the whole molecule. Whether a search finds such a form is partly chance, and can make similar precursors' binding differ by over 2 eV. The precursor's carbon has no sink in the model's main runs, so any that stays shuts the face, and limits the growth by assumption. A lack of deposition by the precursor alone, or a window's upper end, is therefore no sign that it's stable. In the other limit, if its carbon can also become graphite with no barrier, which may be too easy, the precursor alone first goes on depositing at 50 °C in rev-vdW-DF2. Only bare C atoms and chains become graphite, so any other fragments can jam the face, and delay that by over 100 K. Growth counts as self-limited at 125 °C in rev-vdW-DF2; 100 to 125 and 525 °C in r²SCAN+rVV10, though it's unlimited at a lower temperature. Only thresholds tell the two apart, so it may still rise in step with the dose. Near or below the simulated amounts of O*, DFT's layers rebuild the face or react, so their saturation is unsure, and a real face may go on reacting.", "r²SCAN+rVV10": 823.0}, {"member": "MoCl4", "note": "None up to 923 K in rev-vdW-DF2, r²SCAN+rVV10, optB88-vdW and RPBE. MoO2 leaves as fast as its vapour pressure in the model allows at 625 to 650 °C in RPBE. That rate is an upper bound, and the pressure can be several powers of ten off, so any etching, onset or end of growth there is unsure. At 225 °C in r²SCAN+rVV10 the cycles don't settle, but swing, and their mean is given. Such swings need the model's uniform layer, and may not be real. Near or below the simulated amounts of O*, DFT's layers rebuild the face or react, so their saturation is unsure, and a real face may go on reacting."}, {"member": "MoCl5", "note": "None up to 923 K in rev-vdW-DF2, r²SCAN+rVV10, optB88-vdW and RPBE. MoO2 leaves as fast as its vapour pressure in the model allows at 625 to 650 °C in RPBE. That rate is an upper bound, and the pressure can be several powers of ten off, so any etching, onset or end of growth there is unsure. Near or below the simulated amounts of Cl* and O*, DFT's layers rebuild the face or react, so their saturation is unsure, and a real face may go on reacting."}, {"member": "MoCp(CO)2(NO)", "note": "With shared crowding, none. How much of it would form wasn't calculated. As the precursor lands, a ligand already lets go of much of its hold on the metal, so its binding includes that, and its first barriers aren't those of the whole molecule. Whether a search finds such a form is partly chance, and can make similar precursors' binding differ by over 2 eV. The precursor's carbon has no sink in the model's main runs, so any that stays shuts the face, and limits the growth by assumption. A lack of deposition by the precursor alone, or a window's upper end, is therefore no sign that it's stable. In the other limit, if its carbon can also become graphite with no barrier, which may be too easy, the precursor alone first goes on depositing at 300 °C in rev-vdW-DF2. Only bare C atoms and chains become graphite, so any other fragments can jam the face, and delay that by over 100 K. At 275 °C in r²SCAN+rVV10 the cycles don't settle, but swing, and their mean is given. Such swings need the model's uniform layer, and may not be real. Near or below the simulated amounts of N* and O*, DFT's layers rebuild the face or react, so their saturation is unsure, and a real face may go on reacting.", "rev-vdW-DF2": 823.0, "r²SCAN+rVV10": 823.0, "optB88-vdW": 873.0, "RPBE": 673.0}, {"member": "MoF6", "note": "None up to 923 K in rev-vdW-DF2, r²SCAN+rVV10, optB88-vdW and RPBE. MoO2 leaves as fast as its vapour pressure in the model allows at 625 to 650 °C in RPBE. That rate is an upper bound, and the pressure can be several powers of ten off, so any etching, onset or end of growth there is unsure. At 125 to 175 °C in rev-vdW-DF2; 150 °C in optB88-vdW the cycles don't settle, but swing, and their mean is given. Such swings need the model's uniform layer, and may not be real. Near or below the simulated amounts of F*, DFT's layers rebuild the face or react, so their saturation is unsure, and a real face may go on reacting."}, {"member": "MoH2Cp2", "note": "With shared crowding, none. The cycles already deposit from 523 K in rev-vdW-DF2 (solid MoC), 523 K in r²SCAN+rVV10 (solid MoC) and 448 K in optB88-vdW (solid C), and only the favouring of that solid keeps this from counting. How much of it would form wasn't calculated. As the precursor lands, a ligand already lets go of much of its hold on the metal, so its binding includes that, and its first barriers aren't those of the whole molecule. Whether a search finds such a form is partly chance, and can make similar precursors' binding differ by over 2 eV. The precursor's carbon has no sink in the model's main runs, so any that stays shuts the face, and limits the growth by assumption. A lack of deposition by the precursor alone, or a window's upper end, is therefore no sign that it's stable. In the other limit, if its carbon can also become graphite with no barrier, which may be too easy, the precursor alone first goes on depositing at 125 °C in rev-vdW-DF2. Only bare C atoms and chains become graphite, so any other fragments can jam the face, and delay that by over 100 K. At 250 °C in rev-vdW-DF2; 150 °C in optB88-vdW the cycles don't settle, but swing, and their mean is given. Such swings need the model's uniform layer, and may not be real. Near or below the simulated amounts of O*, DFT's layers rebuild the face or react, so their saturation is unsure, and a real face may go on reacting.", "rev-vdW-DF2": 823.0, "r²SCAN+rVV10": 823.0, "optB88-vdW": 873.0, "RPBE": 673.0}, {"member": "MoO2(acac)2", "note": "None up to 923 K in rev-vdW-DF2, r²SCAN+rVV10, optB88-vdW and RPBE. With shared crowding, 673 K. As the precursor lands, a ligand already lets go of much of its hold on the metal, so its binding includes that, and its first barriers aren't those of the whole molecule. Whether a search finds such a form is partly chance, and can make similar precursors' binding differ by over 2 eV. The precursor's carbon has no sink in the model's main runs, so any that stays shuts the face, and limits the growth by assumption. A lack of deposition by the precursor alone, or a window's upper end, is therefore no sign that it's stable. In the other limit, if its carbon can also become graphite with no barrier, which may be too easy, the precursor alone first goes on depositing at 475 °C in rev-vdW-DF2. Only bare C atoms and chains become graphite, so any other fragments can jam the face, and delay that by over 100 K. MoO3 leaves as fast as its vapour pressure in the model allows at 625 to 650 °C in rev-vdW-DF2. That rate is an upper bound, and the pressure can be several powers of ten off, so any etching, onset or end of growth there is unsure. At 175 to 250 °C in rev-vdW-DF2; 225 to 250 °C in r²SCAN+rVV10 the cycles don't settle, but swing, and their mean is given. Such swings need the model's uniform layer, and may not be real. In rev-vdW-DF2 at 275 to 650 °C the cycles leave over 1.5 units of adsorbed oxide on each nm². Its crowding is from DFT's layers, which from 5 or 6 units a nm² are two storeys of linked oxide, so a real face may go on oxidising. Those curves are unsure among O*, and any oxyhalides keep their footprints. "}, {"member": "MoO2Br2", "note": "None up to 923 K in rev-vdW-DF2, r²SCAN+rVV10, optB88-vdW and RPBE. With shared crowding, 548 K. The cycles already deposit from 548 K in rev-vdW-DF2 (solid MoO2), 598 K in r²SCAN+rVV10 (solid MoO2) and 498 K in optB88-vdW (solid MoO2), and only the favouring of that solid keeps this from counting. How much of it would form wasn't calculated. MoO2Br or MoO3 leaves as fast as its vapour pressure in the model allows at 625 to 650 °C in rev-vdW-DF2; 525 to 550 °C in r²SCAN+rVV10; 500 to 550 °C in optB88-vdW. That rate is an upper bound, and the pressure can be several powers of ten off, so any etching, onset or end of growth there is unsure. At 275 °C in rev-vdW-DF2 the cycles don't settle, but swing, and their mean is given. Such swings need the model's uniform layer, and may not be real. Up to 400 °C the film is etched as MoO2Br in only some functionals (400 °C in RPBE), so that may be their error. At 400 °C that gas's vapour pressure is about 1e-7 Pa in rev-vdW-DF2, 1e-9 Pa in r²SCAN+rVV10, 1e-8 Pa in optB88-vdW and 1e3 Pa in RPBE. In rev-vdW-DF2 at 300 to 650 °C the cycles leave over 1.5 units of adsorbed oxide on each nm². Its crowding is from DFT's layers, which from 5 or 6 units a nm² are two storeys of linked oxide, so a real face may go on oxidising. Those curves are unsure among O*, and any oxyhalides keep their footprints. "}, {"member": "MoO2Cl2", "note": "None up to 923 K in rev-vdW-DF2, r²SCAN+rVV10, optB88-vdW and RPBE. With shared crowding, 598 K. The cycles already deposit from 548 K in rev-vdW-DF2 (solid MoO2), 523 K in r²SCAN+rVV10 (solid MoO2) and 573 K in optB88-vdW (solid MoO2), and only the favouring of that solid keeps this from counting. How much of it would form wasn't calculated. MoO2Cl or MoO3 leaves as fast as its vapour pressure in the model allows at 625 to 650 °C in rev-vdW-DF2; 500 °C in r²SCAN+rVV10; 475 to 525 °C in optB88-vdW. That rate is an upper bound, and the pressure can be several powers of ten off, so any etching, onset or end of growth there is unsure. At 275 °C in rev-vdW-DF2; 275 to 300 °C in r²SCAN+rVV10 the cycles don't settle, but swing, and their mean is given. Such swings need the model's uniform layer, and may not be real. Up to 400 °C the film is etched as MoO2Cl in only some functionals (400 °C in RPBE), so that may be their error. At 400 °C that gas's vapour pressure is about 1e-7 Pa in rev-vdW-DF2, 1e-8 Pa in r²SCAN+rVV10, 1e-8 Pa in optB88-vdW and 1e3 Pa in RPBE. In rev-vdW-DF2 at 300 to 650 °C the cycles leave over 1.5 units of adsorbed oxide on each nm². Its crowding is from DFT's layers, which from 5 or 6 units a nm² are two storeys of linked oxide, so a real face may go on oxidising. Those curves are unsure among O*, and any oxyhalides keep their footprints. "}, {"member": "MoO2I2", "note": "None up to 923 K in rev-vdW-DF2, r²SCAN+rVV10, optB88-vdW and RPBE. MoO2I or MoO3 leaves as fast as its vapour pressure in the model allows at 550 and 625 to 650 °C in rev-vdW-DF2; 550 to 650 °C in optB88-vdW. That rate is an upper bound, and the pressure can be several powers of ten off, so any etching, onset or end of growth there is unsure. In rev-vdW-DF2 MoO2I2's dose is over 10,000 times its vapour pressure at 50 to 75 °C, so it would probably just condense there. The model doesn't let it, so any growth there may be false. In rev-vdW-DF2 at 250 to 650 °C the cycles leave over 1.5 units of adsorbed oxide on each nm². Its crowding is from DFT's layers, which from 5 or 6 units a nm² are two storeys of linked oxide, so a real face may go on oxidising. Those curves are unsure among O*, and any oxyhalides keep their footprints. "}, {"member": "MoOCl4", "note": "None up to 923 K in rev-vdW-DF2, r²SCAN+rVV10, optB88-vdW and RPBE. MoO3 leaves as fast as its vapour pressure in the model allows at 625 to 650 °C in rev-vdW-DF2. That rate is an upper bound, and the pressure can be several powers of ten off, so any etching, onset or end of growth there is unsure. In rev-vdW-DF2 at 325 to 650 °C the cycles leave over 1.5 units of adsorbed oxide on each nm². Its crowding is from DFT's layers, which from 5 or 6 units a nm² are two storeys of linked oxide, so a real face may go on oxidising. Those curves are unsure among O*, and any oxyhalides keep their footprints. Near or below the simulated amounts of Cl*, DFT's layers rebuild the face or react, so their saturation is unsure, and a real face may go on reacting."}], "agreement": {"margin": 25.0, "all methods but RPBE": {"on_each_member's_sign": {"agree": 6, "disagree": 0}, "on_each_pair's_order": {"agree": 0, "disagree": 0, "too_close_to_tell": 15}}, "all methods": {"on_each_member's_sign": {"agree": 6, "disagree": 0}, "on_each_pair's_order": {"agree": 0, "disagree": 0, "too_close_to_tell": 15}}, "rev-vdW-DF2 against r²SCAN+rVV10": {"on_each_member's_sign": {"agree": 6, "disagree": 0}, "on_each_pair's_order": {"agree": 0, "disagree": 0, "too_close_to_tell": 15}, "mean_difference": 0.0, "mean_absolute_difference_as_percent_of_the_mean_size": 0.0, "mean_absolute_difference_in_changes_between_members_as_percent_of_their_mean_size": null}, "optB88-vdW against r²SCAN+rVV10": {"on_each_member's_sign": {"agree": 6, "disagree": 0}, "on_each_pair's_order": {"agree": 0, "disagree": 0, "too_close_to_tell": 15}, "mean_absolute_difference_as_percent_of_the_mean_size": 6.1, "mean_absolute_difference_in_changes_between_members_as_percent_of_their_mean_size": null}, "RPBE against r²SCAN+rVV10": {"on_each_member's_sign": {"agree": 3, "disagree": 0}, "on_each_pair's_order": {"agree": 0, "disagree": 0, "too_close_to_tell": 3}, "mean_difference": -150.0, "mean_absolute_difference_as_percent_of_the_mean_size": 18.2, "mean_absolute_difference_in_changes_between_members_as_percent_of_their_mean_size": null}}}, {"quantity": "the lowest temperature at which the precursor by itself goes on depositing its metal, or a carbide, nitride, oxide or phosphide of it, in K", "methods_and_checks": ["Our own mean-field simulations of thermal ALD on one face of the film, every 25 °C from 50 to 650 °C, with rate constants from plane-wave DFT: rev-vdW-DF2's structures and vibrations, and each functional's single points. Doses are 10 Pa of the precursor for 2 s and 100 Pa of each co-reactant for 10 s. optB88-vdW is close kin to rev-vdW-DF2, and RPBE has no dispersion, which can give a molecule a false barrier to landing. The model has only the film's own surface and buries free carbon only where a quantity says so, so it can miss the decomposition that ends a real window. It assumes that by-products never return, so that an uphill cycle can run, that a dose of Si or B limits itself, and that just one layer of a compound film can react in a cycle, and mixes freely. It also assumes that H and a co-reactant's own species don't crowd the precursor's, though in DFT's layers they do. Many windows rest on that, so a note gives rev-vdW-DF2's value with shared crowding where it differs. Each cycle has its own list of steps, whose choice can change a carbon-bearing precursor's growth hundreds of times, and decide whether there is any. A full layer can jam, since a step's products need their whole size in it, which can give a false lack of growth. Growth can be very sensitive to those sizes: making one residue 7% smaller cut one cycle's a hundredfold, and giving fragments that differ only in H their own sizes, in place of one, moved some onsets by over 200 K, in several functionals alike. Growth counts as the film's where it's near its composition, the precursor doesn't go on depositing with its residues, and no one foreign solid stays favoured, with over one atom a nm² of its foreign elements on the face, through all the doses (in unlimited growth, the precursor's) of the last cycle, or of most of the last ones where they swing. One usually is after some dose, so a real film may be impure. Growth doesn't count as self-limited where a longer dose of the precursor, or of a co-reactant with Al or Zn, was found to raise the deposit steeply, to several layers. All four functionals put every checked deposition from a halide, a carbonyl or RuO4 too far uphill, by about half of its enthalpy's mean size, so a lack of growth, or etching, may be false even where they agree. This model missed our pass mark against published processes (70% of each outcome right, and temperatures within 50 K, better than guessing their median and 75% in order). So did an earlier version, whose cases guided its changes. It ran at its own doses, on flat faces, and is fitted to no case, but wasn't built blind to any. Growth counted, self-limited or not, at any temperature that the paper tried, unless one foreign solid stayed favoured. The figures are rev-vdW-DF2's. Its new cases are too few for a pass. Of 6 processes that grew the metal, it grew it in 3, but all of those are just old cases with one more dose. In 6 that grew an oxide or a nitride, it grew no metal, but nothing else either. For 7 precursors, its temperatures of decomposition were a mean 219 K from the published ones (42% of the absolute temperature; +162 K with its sign), or 120 K (23%; +40 K) if their carbon can become graphite, against 85 K for guessing their median. Many of the published ones are only upper bounds, and one is disputed. On the old cases, which are no test of the changes, it grew the metal in 19 of the 24 that did (RPBE in 4, and rev-vdW-DF2 in 2 if every adsorbate crowds every other), and wrongly in 3 of the 11 that didn't. It was off by 78 K (16%; +58 K) in 18 lowest reported temperatures of growth, against 47 K for guessing, and by 267 K (50%; +255 K) in 8 of decomposition, or 126 K (24%; +37 K) with graphite, against 86 K. Temperatures outside 50 to 650 °C count as those ends, and without graphite 9 of the 15 precursors didn't decompose below 650 °C. Most of the processes that grew the metal burn the ligands of Ru, Rh or Ir, and none confirms the model's growth from a chloride, or of a silicide or an aluminide. The model also missed our pass mark on published processes for Co, Cu, Ni, Pt, W and four nitrides, with no silicide or aluminide among them. They were listed beforehand, but the model was then changed after runs on closely related cycles, and a few weren't calculated. In rev-vdW-DF2 it grew the metal in 13 of 15 that did (7 if every adsorbate crowds every other, and 4 in RPBE), though two of those were only a Cu precursor's own decomposition. The count stayed at 13 until more of nitrogen's steps were added, which made it 14, but that came after these results had been seen, so the gain is no test. It grew the metal in just 2 of 12 more that had been set aside as poorer tests. It grew a conducting nitride in 2 of 10 that did, and only from 450 °C. Of 28 that gave an oxide, another nitride or nothing, it wrongly grew the conductor in 11 (4 with that crowding), and nothing in 14. With O₂ or O₃ as the only co-reactant, all 12 processes of Co, Cu, Ni and W really gave oxides, but it gave the metal in 7. It was off by a mean 122 K (23% of the absolute temperature; +89 K with its sign) in 11 lowest reported temperatures of growth, most of all on the nitrides, against 79 K for guessing their median. In 11 temperatures of decomposition, many only bounds and none on Cu or Ni, it was off by 264 K (51%; +264 K), or 135 K (26%; +84 K) with graphite, against 66 K. Those figures count as 650 °C the 2 that didn't grow below that, and the 7 that didn't decompose (1 with graphite)."], "members": [{"member": "Mo((CH3)3CN)2(N(CH3)2)2", "note": "No temperature can be given in rev-vdW-DF2, r²SCAN+rVV10, optB88-vdW and RPBE. With shared crowding, 498 K. The precursor's carbon has no sink in the model's main runs, so any that stays shuts the face, and limits the growth by assumption. A lack of deposition by the precursor alone, or a window's upper end, is therefore no sign that it's stable. In the other limit, if its carbon can also become graphite with no barrier, which may be too easy, the precursor alone first goes on depositing at 225 °C in rev-vdW-DF2. Only bare C atoms and chains become graphite, so any other fragments can jam the face, and delay that by over 100 K. Near or below the simulated amounts of N*, DFT's layers rebuild the face or react, so their saturation is unsure, and a real face may go on reacting."}, {"member": "Mo(C6H6)2", "note": "No temperature can be given in rev-vdW-DF2, r²SCAN+rVV10, optB88-vdW and RPBE. The precursor's carbon has no sink in the model's main runs, so any that stays shuts the face, and limits the growth by assumption. A lack of deposition by the precursor alone, or a window's upper end, is therefore no sign that it's stable. In the other limit, if its carbon can also become graphite with no barrier, which may be too easy, the precursor alone first goes on depositing at 250 °C in rev-vdW-DF2. Only bare C atoms and chains become graphite, so any other fragments can jam the face, and delay that by over 100 K."}, {"member": "Mo(CH2CHCH2)Cp(CO)2", "note": "No temperature can be given in rev-vdW-DF2, r²SCAN+rVV10, optB88-vdW and RPBE. As the precursor lands, a ligand already lets go of much of its hold on the metal, so its binding includes that, and its first barriers aren't those of the whole molecule. Whether a search finds such a form is partly chance, and can make similar precursors' binding differ by over 2 eV. The precursor's carbon has no sink in the model's main runs, so any that stays shuts the face, and limits the growth by assumption. A lack of deposition by the precursor alone, or a window's upper end, is therefore no sign that it's stable. In the other limit, if its carbon can also become graphite with no barrier, which may be too easy, the precursor alone first goes on depositing at 150 °C in rev-vdW-DF2. Only bare C atoms and chains become graphite, so any other fragments can jam the face, and delay that by over 100 K. Near or below the simulated amounts of O*, DFT's layers rebuild the face or react, so their saturation is unsure, and a real face may go on reacting."}, {"member": "Mo(CO)6", "note": "At 200 °C in RPBE the deposit rises in step with the precursor's dose, though the precursor alone deposits almost nothing. That run has only the shared steps, and may crowd the precursor's own O, N or Si differently, so either result may be false. The precursor's carbon has no sink in the model's main runs, so any that stays shuts the face, and limits the growth by assumption. A lack of deposition by the precursor alone, or a window's upper end, is therefore no sign that it's stable. In the other limit, if its carbon can also become graphite with no barrier, which may be too easy, the precursor alone first goes on depositing at 100 °C in rev-vdW-DF2. Only bare C atoms and chains become graphite, so any other fragments can jam the face, and delay that by over 100 K. In r²SCAN+rVV10 the equations couldn't be integrated at some temperatures up to 400 °C, which count as giving no growth. Near or below the simulated amounts of O*, DFT's layers rebuild the face or react, so their saturation is unsure, and a real face may go on reacting.", "rev-vdW-DF2": 373.0, "r²SCAN+rVV10": 373.0, "optB88-vdW": 373.0, "RPBE": 498.0}, {"member": "Mo(N(CH3)2)4", "note": "No temperature can be given in rev-vdW-DF2, r²SCAN+rVV10, optB88-vdW and RPBE. With shared crowding, 448 K. The precursor's carbon has no sink in the model's main runs, so any that stays shuts the face, and limits the growth by assumption. A lack of deposition by the precursor alone, or a window's upper end, is therefore no sign that it's stable. In the other limit, if its carbon can also become graphite with no barrier, which may be too easy, the precursor alone first goes on depositing at 225 °C in rev-vdW-DF2. Only bare C atoms and chains become graphite, so any other fragments can jam the face, and delay that by over 100 K. Near or below the simulated amounts of N*, DFT's layers rebuild the face or react, so their saturation is unsure, and a real face may go on reacting."}, {"member": "Mo(PhEt)2", "note": "No temperature can be given in RPBE. Perhaps lower in rev-vdW-DF2 and r²SCAN+rVV10. At 475 to 525 °C in rev-vdW-DF2; 275 to 325, 500 and 550 °C in r²SCAN+rVV10; 500 °C in optB88-vdW the deposit rises in step with the precursor's dose, though the precursor alone deposits almost nothing. That run has only the shared steps, and may crowd the precursor's own O, N or Si differently, so either result may be false. As the precursor lands, a ligand already lets go of much of its hold on the metal, so its binding includes that, and its first barriers aren't those of the whole molecule. Whether a search finds such a form is partly chance, and can make similar precursors' binding differ by over 2 eV. The precursor's carbon has no sink in the model's main runs, so any that stays shuts the face, and limits the growth by assumption. A lack of deposition by the precursor alone, or a window's upper end, is therefore no sign that it's stable. In the other limit, if its carbon can also become graphite with no barrier, which may be too easy, the precursor alone first goes on depositing at 50 °C in rev-vdW-DF2. Only bare C atoms and chains become graphite, so any other fragments can jam the face, and delay that by over 100 K."}, {"member": "MoCl4", "note": "None up to 923 K in rev-vdW-DF2, r²SCAN+rVV10, optB88-vdW and RPBE."}, {"member": "MoCl5", "note": "None up to 923 K in rev-vdW-DF2, r²SCAN+rVV10, optB88-vdW and RPBE. Near or below the simulated amounts of Cl*, DFT's layers rebuild the face or react, so their saturation is unsure, and a real face may go on reacting."}, {"member": "MoCp(CO)2(NO)", "note": "No temperature can be given in rev-vdW-DF2, r²SCAN+rVV10, optB88-vdW and RPBE. As the precursor lands, a ligand already lets go of much of its hold on the metal, so its binding includes that, and its first barriers aren't those of the whole molecule. Whether a search finds such a form is partly chance, and can make similar precursors' binding differ by over 2 eV. The precursor's carbon has no sink in the model's main runs, so any that stays shuts the face, and limits the growth by assumption. A lack of deposition by the precursor alone, or a window's upper end, is therefore no sign that it's stable. In the other limit, if its carbon can also become graphite with no barrier, which may be too easy, the precursor alone first goes on depositing at 300 °C in rev-vdW-DF2. Only bare C atoms and chains become graphite, so any other fragments can jam the face, and delay that by over 100 K. Near or below the simulated amounts of N* and O*, DFT's layers rebuild the face or react, so their saturation is unsure, and a real face may go on reacting."}, {"member": "MoF6", "note": "None up to 923 K in rev-vdW-DF2, r²SCAN+rVV10, optB88-vdW and RPBE. Near or below the simulated amounts of F*, DFT's layers rebuild the face or react, so their saturation is unsure, and a real face may go on reacting."}, {"member": "MoH2Cp2", "note": "No temperature can be given in rev-vdW-DF2, r²SCAN+rVV10, optB88-vdW and RPBE. As the precursor lands, a ligand already lets go of much of its hold on the metal, so its binding includes that, and its first barriers aren't those of the whole molecule. Whether a search finds such a form is partly chance, and can make similar precursors' binding differ by over 2 eV. The precursor's carbon has no sink in the model's main runs, so any that stays shuts the face, and limits the growth by assumption. A lack of deposition by the precursor alone, or a window's upper end, is therefore no sign that it's stable. In the other limit, if its carbon can also become graphite with no barrier, which may be too easy, the precursor alone first goes on depositing at 125 °C in rev-vdW-DF2. Only bare C atoms and chains become graphite, so any other fragments can jam the face, and delay that by over 100 K."}, {"member": "MoO2(acac)2", "note": "No temperature can be given in rev-vdW-DF2, r²SCAN+rVV10, optB88-vdW and RPBE. As the precursor lands, a ligand already lets go of much of its hold on the metal, so its binding includes that, and its first barriers aren't those of the whole molecule. Whether a search finds such a form is partly chance, and can make similar precursors' binding differ by over 2 eV. The precursor's carbon has no sink in the model's main runs, so any that stays shuts the face, and limits the growth by assumption. A lack of deposition by the precursor alone, or a window's upper end, is therefore no sign that it's stable. In the other limit, if its carbon can also become graphite with no barrier, which may be too easy, the precursor alone first goes on depositing at 475 °C in rev-vdW-DF2. Only bare C atoms and chains become graphite, so any other fragments can jam the face, and delay that by over 100 K. In rev-vdW-DF2 at 275 to 650 °C the cycles leave over 1.5 units of adsorbed oxide on each nm². Its crowding is from DFT's layers, which from 5 or 6 units a nm² are two storeys of linked oxide, so a real face may go on oxidising. Those curves are unsure among O*, and any oxyhalides keep their footprints. "}, {"member": "MoO2Br2", "note": "None up to 923 K in RPBE. MoO2Br leaves as fast as its vapour pressure in the model allows at 525 to 550 °C in r²SCAN+rVV10; 500 to 525 °C in optB88-vdW. That rate is an upper bound, and the pressure can be several powers of ten off, so any etching, onset or end of growth there is unsure. In rev-vdW-DF2 at 300 to 650 °C the cycles leave over 1.5 units of adsorbed oxide on each nm². Its crowding is from DFT's layers, which from 5 or 6 units a nm² are two storeys of linked oxide, so a real face may go on oxidising. Those curves are unsure among O*, and any oxyhalides keep their footprints. ", "rev-vdW-DF2": 748.0, "r²SCAN+rVV10": 898.0, "optB88-vdW": 773.0}, {"member": "MoO2Cl2", "note": "None up to 923 K in rev-vdW-DF2, r²SCAN+rVV10, optB88-vdW and RPBE. MoO2Cl leaves as fast as its vapour pressure in the model allows at 500 °C in r²SCAN+rVV10. That rate is an upper bound, and the pressure can be several powers of ten off, so any etching, onset or end of growth there is unsure. In rev-vdW-DF2 at 300 to 650 °C the cycles leave over 1.5 units of adsorbed oxide on each nm². Its crowding is from DFT's layers, which from 5 or 6 units a nm² are two storeys of linked oxide, so a real face may go on oxidising. Those curves are unsure among O*, and any oxyhalides keep their footprints. "}, {"member": "MoO2I2", "note": "None up to 923 K in RPBE. MoO2I or MoO3 leaves as fast as its vapour pressure in the model allows at 550 and 650 °C in rev-vdW-DF2; 550 to 650 °C in optB88-vdW. That rate is an upper bound, and the pressure can be several powers of ten off, so any etching, onset or end of growth there is unsure. In rev-vdW-DF2 MoO2I2's dose is over 10,000 times its vapour pressure at 50 to 75 °C, so it would probably just condense there. The model doesn't let it, so any growth there may be false. In rev-vdW-DF2 at 250 to 650 °C the cycles leave over 1.5 units of adsorbed oxide on each nm². Its crowding is from DFT's layers, which from 5 or 6 units a nm² are two storeys of linked oxide, so a real face may go on oxidising. Those curves are unsure among O*, and any oxyhalides keep their footprints. ", "rev-vdW-DF2": 523.0, "r²SCAN+rVV10": 573.0, "optB88-vdW": 498.0}, {"member": "MoOCl4", "note": "None up to 923 K in rev-vdW-DF2, r²SCAN+rVV10, optB88-vdW and RPBE. In rev-vdW-DF2 at 325 to 650 °C the cycles leave over 1.5 units of adsorbed oxide on each nm². Its crowding is from DFT's layers, which from 5 or 6 units a nm² are two storeys of linked oxide, so a real face may go on oxidising. Those curves are unsure among O*, and any oxyhalides keep their footprints. Near or below the simulated amounts of Cl*, DFT's layers rebuild the face or react, so their saturation is unsure, and a real face may go on reacting."}]}, {"quantity": "the lowest temperature at which one dose of the precursor by itself leaves a C atom a nm² in broken ligands, in K", "methods_and_checks": ["Our own mean-field simulations of thermal ALD on one face of the film, every 25 °C from 50 to 650 °C, with rate constants from plane-wave DFT: rev-vdW-DF2's structures and vibrations, and each functional's single points. Doses are 10 Pa of the precursor for 2 s and 100 Pa of each co-reactant for 10 s. optB88-vdW is close kin to rev-vdW-DF2, and RPBE has no dispersion, which can give a molecule a false barrier to landing. The model has only the film's own surface and buries free carbon only where a quantity says so, so it can miss the decomposition that ends a real window. It assumes that by-products never return, so that an uphill cycle can run, that a dose of Si or B limits itself, and that just one layer of a compound film can react in a cycle, and mixes freely. It also assumes that H and a co-reactant's own species don't crowd the precursor's, though in DFT's layers they do. Many windows rest on that, so a note gives rev-vdW-DF2's value with shared crowding where it differs. Each cycle has its own list of steps, whose choice can change a carbon-bearing precursor's growth hundreds of times, and decide whether there is any. A full layer can jam, since a step's products need their whole size in it, which can give a false lack of growth. Growth can be very sensitive to those sizes: making one residue 7% smaller cut one cycle's a hundredfold, and giving fragments that differ only in H their own sizes, in place of one, moved some onsets by over 200 K, in several functionals alike. Growth counts as the film's where it's near its composition, the precursor doesn't go on depositing with its residues, and no one foreign solid stays favoured, with over one atom a nm² of its foreign elements on the face, through all the doses (in unlimited growth, the precursor's) of the last cycle, or of most of the last ones where they swing. One usually is after some dose, so a real film may be impure. Growth doesn't count as self-limited where a longer dose of the precursor, or of a co-reactant with Al or Zn, was found to raise the deposit steeply, to several layers. All four functionals put every checked deposition from a halide, a carbonyl or RuO4 too far uphill, by about half of its enthalpy's mean size, so a lack of growth, or etching, may be false even where they agree. This model missed our pass mark against published processes (70% of each outcome right, and temperatures within 50 K, better than guessing their median and 75% in order). So did an earlier version, whose cases guided its changes. It ran at its own doses, on flat faces, and is fitted to no case, but wasn't built blind to any. Growth counted, self-limited or not, at any temperature that the paper tried, unless one foreign solid stayed favoured. The figures are rev-vdW-DF2's. Its new cases are too few for a pass. Of 6 processes that grew the metal, it grew it in 3, but all of those are just old cases with one more dose. In 6 that grew an oxide or a nitride, it grew no metal, but nothing else either. For 7 precursors, its temperatures of decomposition were a mean 219 K from the published ones (42% of the absolute temperature; +162 K with its sign), or 120 K (23%; +40 K) if their carbon can become graphite, against 85 K for guessing their median. Many of the published ones are only upper bounds, and one is disputed. On the old cases, which are no test of the changes, it grew the metal in 19 of the 24 that did (RPBE in 4, and rev-vdW-DF2 in 2 if every adsorbate crowds every other), and wrongly in 3 of the 11 that didn't. It was off by 78 K (16%; +58 K) in 18 lowest reported temperatures of growth, against 47 K for guessing, and by 267 K (50%; +255 K) in 8 of decomposition, or 126 K (24%; +37 K) with graphite, against 86 K. Temperatures outside 50 to 650 °C count as those ends, and without graphite 9 of the 15 precursors didn't decompose below 650 °C. Most of the processes that grew the metal burn the ligands of Ru, Rh or Ir, and none confirms the model's growth from a chloride, or of a silicide or an aluminide. The model also missed our pass mark on published processes for Co, Cu, Ni, Pt, W and four nitrides, with no silicide or aluminide among them. They were listed beforehand, but the model was then changed after runs on closely related cycles, and a few weren't calculated. In rev-vdW-DF2 it grew the metal in 13 of 15 that did (7 if every adsorbate crowds every other, and 4 in RPBE), though two of those were only a Cu precursor's own decomposition. The count stayed at 13 until more of nitrogen's steps were added, which made it 14, but that came after these results had been seen, so the gain is no test. It grew the metal in just 2 of 12 more that had been set aside as poorer tests. It grew a conducting nitride in 2 of 10 that did, and only from 450 °C. Of 28 that gave an oxide, another nitride or nothing, it wrongly grew the conductor in 11 (4 with that crowding), and nothing in 14. With O₂ or O₃ as the only co-reactant, all 12 processes of Co, Cu, Ni and W really gave oxides, but it gave the metal in 7. It was off by a mean 122 K (23% of the absolute temperature; +89 K with its sign) in 11 lowest reported temperatures of growth, most of all on the nitrides, against 79 K for guessing their median. In 11 temperatures of decomposition, many only bounds and none on Cu or Ni, it was off by 264 K (51%; +264 K), or 135 K (26%; +84 K) with graphite, against 66 K. Those figures count as 650 °C the 2 that didn't grow below that, and the 7 that didn't decompose (1 with graphite)."], "members": [{"member": "Mo((CH3)3CN)2(N(CH3)2)2", "note": "None up to 923 K in RPBE. Perhaps lower in rev-vdW-DF2, r²SCAN+rVV10 and optB88-vdW. The precursor's carbon has no sink in the model's main runs, so any that stays shuts the face, and limits the growth by assumption. A lack of deposition by the precursor alone, or a window's upper end, is therefore no sign that it's stable. In the other limit, if its carbon can also become graphite with no barrier, which may be too easy, the precursor alone first goes on depositing at 225 °C in rev-vdW-DF2. Only bare C atoms and chains become graphite, so any other fragments can jam the face, and delay that by over 100 K. Near or below the simulated amounts of N*, DFT's layers rebuild the face or react, so their saturation is unsure, and a real face may go on reacting."}, {"member": "Mo(C6H6)2", "note": "None up to 923 K in RPBE. Perhaps lower in rev-vdW-DF2, r²SCAN+rVV10 and optB88-vdW. The precursor's carbon has no sink in the model's main runs, so any that stays shuts the face, and limits the growth by assumption. A lack of deposition by the precursor alone, or a window's upper end, is therefore no sign that it's stable. In the other limit, if its carbon can also become graphite with no barrier, which may be too easy, the precursor alone first goes on depositing at 250 °C in rev-vdW-DF2. Only bare C atoms and chains become graphite, so any other fragments can jam the face, and delay that by over 100 K."}, {"member": "Mo(CH2CHCH2)Cp(CO)2", "note": "Perhaps lower in rev-vdW-DF2, r²SCAN+rVV10, optB88-vdW and RPBE. As the precursor lands, a ligand already lets go of much of its hold on the metal, so its binding includes that, and its first barriers aren't those of the whole molecule. Whether a search finds such a form is partly chance, and can make similar precursors' binding differ by over 2 eV. The precursor's carbon has no sink in the model's main runs, so any that stays shuts the face, and limits the growth by assumption. A lack of deposition by the precursor alone, or a window's upper end, is therefore no sign that it's stable. In the other limit, if its carbon can also become graphite with no barrier, which may be too easy, the precursor alone first goes on depositing at 150 °C in rev-vdW-DF2. Only bare C atoms and chains become graphite, so any other fragments can jam the face, and delay that by over 100 K. Near or below the simulated amounts of O*, DFT's layers rebuild the face or react, so their saturation is unsure, and a real face may go on reacting."}, {"member": "Mo(CO)6", "note": "At 200 °C in RPBE the deposit rises in step with the precursor's dose, though the precursor alone deposits almost nothing. That run has only the shared steps, and may crowd the precursor's own O, N or Si differently, so either result may be false. The precursor's carbon has no sink in the model's main runs, so any that stays shuts the face, and limits the growth by assumption. A lack of deposition by the precursor alone, or a window's upper end, is therefore no sign that it's stable. In the other limit, if its carbon can also become graphite with no barrier, which may be too easy, the precursor alone first goes on depositing at 100 °C in rev-vdW-DF2. Only bare C atoms and chains become graphite, so any other fragments can jam the face, and delay that by over 100 K. In r²SCAN+rVV10 the equations couldn't be integrated at some temperatures up to 400 °C, which count as giving no growth. Near or below the simulated amounts of O*, DFT's layers rebuild the face or react, so their saturation is unsure, and a real face may go on reacting.", "rev-vdW-DF2": 373.0, "r²SCAN+rVV10": 373.0, "optB88-vdW": 373.0}, {"member": "Mo(N(CH3)2)4", "note": "Perhaps lower in rev-vdW-DF2, r²SCAN+rVV10, optB88-vdW and RPBE. The precursor's carbon has no sink in the model's main runs, so any that stays shuts the face, and limits the growth by assumption. A lack of deposition by the precursor alone, or a window's upper end, is therefore no sign that it's stable. In the other limit, if its carbon can also become graphite with no barrier, which may be too easy, the precursor alone first goes on depositing at 225 °C in rev-vdW-DF2. Only bare C atoms and chains become graphite, so any other fragments can jam the face, and delay that by over 100 K. Near or below the simulated amounts of N*, DFT's layers rebuild the face or react, so their saturation is unsure, and a real face may go on reacting."}, {"member": "Mo(PhEt)2", "note": "None up to 923 K in RPBE. Perhaps lower in rev-vdW-DF2, r²SCAN+rVV10 and optB88-vdW. At 475 to 525 °C in rev-vdW-DF2; 275 to 325, 500 and 550 °C in r²SCAN+rVV10; 500 °C in optB88-vdW the deposit rises in step with the precursor's dose, though the precursor alone deposits almost nothing. That run has only the shared steps, and may crowd the precursor's own O, N or Si differently, so either result may be false. As the precursor lands, a ligand already lets go of much of its hold on the metal, so its binding includes that, and its first barriers aren't those of the whole molecule. Whether a search finds such a form is partly chance, and can make similar precursors' binding differ by over 2 eV. The precursor's carbon has no sink in the model's main runs, so any that stays shuts the face, and limits the growth by assumption. A lack of deposition by the precursor alone, or a window's upper end, is therefore no sign that it's stable. In the other limit, if its carbon can also become graphite with no barrier, which may be too easy, the precursor alone first goes on depositing at 50 °C in rev-vdW-DF2. Only bare C atoms and chains become graphite, so any other fragments can jam the face, and delay that by over 100 K."}, {"member": "MoCp(CO)2(NO)", "note": "As the precursor lands, a ligand already lets go of much of its hold on the metal, so its binding includes that, and its first barriers aren't those of the whole molecule. Whether a search finds such a form is partly chance, and can make similar precursors' binding differ by over 2 eV. The precursor's carbon has no sink in the model's main runs, so any that stays shuts the face, and limits the growth by assumption. A lack of deposition by the precursor alone, or a window's upper end, is therefore no sign that it's stable. In the other limit, if its carbon can also become graphite with no barrier, which may be too easy, the precursor alone first goes on depositing at 300 °C in rev-vdW-DF2. Only bare C atoms and chains become graphite, so any other fragments can jam the face, and delay that by over 100 K. Near or below the simulated amounts of N* and O*, DFT's layers rebuild the face or react, so their saturation is unsure, and a real face may go on reacting.", "rev-vdW-DF2": 373.0}, {"member": "MoH2Cp2", "note": "Perhaps lower in rev-vdW-DF2, r²SCAN+rVV10, optB88-vdW and RPBE. With shared crowding, 373 K. As the precursor lands, a ligand already lets go of much of its hold on the metal, so its binding includes that, and its first barriers aren't those of the whole molecule. Whether a search finds such a form is partly chance, and can make similar precursors' binding differ by over 2 eV. The precursor's carbon has no sink in the model's main runs, so any that stays shuts the face, and limits the growth by assumption. A lack of deposition by the precursor alone, or a window's upper end, is therefore no sign that it's stable. In the other limit, if its carbon can also become graphite with no barrier, which may be too easy, the precursor alone first goes on depositing at 125 °C in rev-vdW-DF2. Only bare C atoms and chains become graphite, so any other fragments can jam the face, and delay that by over 100 K."}, {"member": "MoO2(acac)2", "note": "Perhaps lower in rev-vdW-DF2, r²SCAN+rVV10, optB88-vdW and RPBE. As the precursor lands, a ligand already lets go of much of its hold on the metal, so its binding includes that, and its first barriers aren't those of the whole molecule. Whether a search finds such a form is partly chance, and can make similar precursors' binding differ by over 2 eV. The precursor's carbon has no sink in the model's main runs, so any that stays shuts the face, and limits the growth by assumption. A lack of deposition by the precursor alone, or a window's upper end, is therefore no sign that it's stable. In the other limit, if its carbon can also become graphite with no barrier, which may be too easy, the precursor alone first goes on depositing at 475 °C in rev-vdW-DF2. Only bare C atoms and chains become graphite, so any other fragments can jam the face, and delay that by over 100 K. In rev-vdW-DF2 at 275 to 650 °C the cycles leave over 1.5 units of adsorbed oxide on each nm². Its crowding is from DFT's layers, which from 5 or 6 units a nm² are two storeys of linked oxide, so a real face may go on oxidising. Those curves are unsure among O*, and any oxyhalides keep their footprints. "}]}, {"quantity": "the lowest temperature at which the precursor by itself goes on depositing if its carbon can also become graphite with no barrier, in K", "methods_and_checks": ["Our own mean-field simulations of thermal ALD on one face of the film, every 25 °C from 50 to 650 °C, with rate constants from plane-wave DFT: rev-vdW-DF2's structures and vibrations, and each functional's single points. Doses are 10 Pa of the precursor for 2 s and 100 Pa of each co-reactant for 10 s. optB88-vdW is close kin to rev-vdW-DF2, and RPBE has no dispersion, which can give a molecule a false barrier to landing. The model has only the film's own surface and buries free carbon only where a quantity says so, so it can miss the decomposition that ends a real window. It assumes that by-products never return, so that an uphill cycle can run, that a dose of Si or B limits itself, and that just one layer of a compound film can react in a cycle, and mixes freely. It also assumes that H and a co-reactant's own species don't crowd the precursor's, though in DFT's layers they do. Many windows rest on that, so a note gives rev-vdW-DF2's value with shared crowding where it differs. Each cycle has its own list of steps, whose choice can change a carbon-bearing precursor's growth hundreds of times, and decide whether there is any. A full layer can jam, since a step's products need their whole size in it, which can give a false lack of growth. Growth can be very sensitive to those sizes: making one residue 7% smaller cut one cycle's a hundredfold, and giving fragments that differ only in H their own sizes, in place of one, moved some onsets by over 200 K, in several functionals alike. Growth counts as the film's where it's near its composition, the precursor doesn't go on depositing with its residues, and no one foreign solid stays favoured, with over one atom a nm² of its foreign elements on the face, through all the doses (in unlimited growth, the precursor's) of the last cycle, or of most of the last ones where they swing. One usually is after some dose, so a real film may be impure. Growth doesn't count as self-limited where a longer dose of the precursor, or of a co-reactant with Al or Zn, was found to raise the deposit steeply, to several layers. All four functionals put every checked deposition from a halide, a carbonyl or RuO4 too far uphill, by about half of its enthalpy's mean size, so a lack of growth, or etching, may be false even where they agree. This model missed our pass mark against published processes (70% of each outcome right, and temperatures within 50 K, better than guessing their median and 75% in order). So did an earlier version, whose cases guided its changes. It ran at its own doses, on flat faces, and is fitted to no case, but wasn't built blind to any. Growth counted, self-limited or not, at any temperature that the paper tried, unless one foreign solid stayed favoured. The figures are rev-vdW-DF2's. Its new cases are too few for a pass. Of 6 processes that grew the metal, it grew it in 3, but all of those are just old cases with one more dose. In 6 that grew an oxide or a nitride, it grew no metal, but nothing else either. For 7 precursors, its temperatures of decomposition were a mean 219 K from the published ones (42% of the absolute temperature; +162 K with its sign), or 120 K (23%; +40 K) if their carbon can become graphite, against 85 K for guessing their median. Many of the published ones are only upper bounds, and one is disputed. On the old cases, which are no test of the changes, it grew the metal in 19 of the 24 that did (RPBE in 4, and rev-vdW-DF2 in 2 if every adsorbate crowds every other), and wrongly in 3 of the 11 that didn't. It was off by 78 K (16%; +58 K) in 18 lowest reported temperatures of growth, against 47 K for guessing, and by 267 K (50%; +255 K) in 8 of decomposition, or 126 K (24%; +37 K) with graphite, against 86 K. Temperatures outside 50 to 650 °C count as those ends, and without graphite 9 of the 15 precursors didn't decompose below 650 °C. Most of the processes that grew the metal burn the ligands of Ru, Rh or Ir, and none confirms the model's growth from a chloride, or of a silicide or an aluminide. The model also missed our pass mark on published processes for Co, Cu, Ni, Pt, W and four nitrides, with no silicide or aluminide among them. They were listed beforehand, but the model was then changed after runs on closely related cycles, and a few weren't calculated. In rev-vdW-DF2 it grew the metal in 13 of 15 that did (7 if every adsorbate crowds every other, and 4 in RPBE), though two of those were only a Cu precursor's own decomposition. The count stayed at 13 until more of nitrogen's steps were added, which made it 14, but that came after these results had been seen, so the gain is no test. It grew the metal in just 2 of 12 more that had been set aside as poorer tests. It grew a conducting nitride in 2 of 10 that did, and only from 450 °C. Of 28 that gave an oxide, another nitride or nothing, it wrongly grew the conductor in 11 (4 with that crowding), and nothing in 14. With O₂ or O₃ as the only co-reactant, all 12 processes of Co, Cu, Ni and W really gave oxides, but it gave the metal in 7. It was off by a mean 122 K (23% of the absolute temperature; +89 K with its sign) in 11 lowest reported temperatures of growth, most of all on the nitrides, against 79 K for guessing their median. In 11 temperatures of decomposition, many only bounds and none on Cu or Ni, it was off by 264 K (51%; +264 K), or 135 K (26%; +84 K) with graphite, against 66 K. Those figures count as 650 °C the 2 that didn't grow below that, and the 7 that didn't decompose (1 with graphite)."], "members": [{"member": "Mo((CH3)3CN)2(N(CH3)2)2", "note": "No temperature can be given in RPBE. The precursor's carbon has no sink in the model's main runs, so any that stays shuts the face, and limits the growth by assumption. A lack of deposition by the precursor alone, or a window's upper end, is therefore no sign that it's stable. In the other limit, if its carbon can also become graphite with no barrier, which may be too easy, the precursor alone first goes on depositing at 225 °C in rev-vdW-DF2. Only bare C atoms and chains become graphite, so any other fragments can jam the face, and delay that by over 100 K. Near or below the simulated amounts of N*, DFT's layers rebuild the face or react, so their saturation is unsure, and a real face may go on reacting.", "rev-vdW-DF2": 498.0, "r²SCAN+rVV10": 523.0, "optB88-vdW": 523.0}, {"member": "Mo(C6H6)2", "note": "No temperature can be given in RPBE. The precursor's carbon has no sink in the model's main runs, so any that stays shuts the face, and limits the growth by assumption. A lack of deposition by the precursor alone, or a window's upper end, is therefore no sign that it's stable. In the other limit, if its carbon can also become graphite with no barrier, which may be too easy, the precursor alone first goes on depositing at 250 °C in rev-vdW-DF2. Only bare C atoms and chains become graphite, so any other fragments can jam the face, and delay that by over 100 K.", "rev-vdW-DF2": 523.0, "r²SCAN+rVV10": 573.0, "optB88-vdW": 498.0}, {"member": "Mo(CH2CHCH2)Cp(CO)2", "note": "No temperature can be given in RPBE. With shared crowding, 448 K. As the precursor lands, a ligand already lets go of much of its hold on the metal, so its binding includes that, and its first barriers aren't those of the whole molecule. Whether a search finds such a form is partly chance, and can make similar precursors' binding differ by over 2 eV. The precursor's carbon has no sink in the model's main runs, so any that stays shuts the face, and limits the growth by assumption. A lack of deposition by the precursor alone, or a window's upper end, is therefore no sign that it's stable. In the other limit, if its carbon can also become graphite with no barrier, which may be too easy, the precursor alone first goes on depositing at 150 °C in rev-vdW-DF2. Only bare C atoms and chains become graphite, so any other fragments can jam the face, and delay that by over 100 K. Near or below the simulated amounts of O*, DFT's layers rebuild the face or react, so their saturation is unsure, and a real face may go on reacting."}, {"member": "Mo(CO)6", "note": "At 200 °C in RPBE the deposit rises in step with the precursor's dose, though the precursor alone deposits almost nothing. That run has only the shared steps, and may crowd the precursor's own O, N or Si differently, so either result may be false. The precursor's carbon has no sink in the model's main runs, so any that stays shuts the face, and limits the growth by assumption. A lack of deposition by the precursor alone, or a window's upper end, is therefore no sign that it's stable. In the other limit, if its carbon can also become graphite with no barrier, which may be too easy, the precursor alone first goes on depositing at 100 °C in rev-vdW-DF2. Only bare C atoms and chains become graphite, so any other fragments can jam the face, and delay that by over 100 K. In r²SCAN+rVV10 the equations couldn't be integrated at some temperatures up to 400 °C, which count as giving no growth. Near or below the simulated amounts of O*, DFT's layers rebuild the face or react, so their saturation is unsure, and a real face may go on reacting.", "rev-vdW-DF2": 373.0, "r²SCAN+rVV10": 373.0, "optB88-vdW": 373.0, "RPBE": 498.0}, {"member": "Mo(N(CH3)2)4", "note": "No temperature can be given in RPBE. Perhaps lower in optB88-vdW. The precursor's carbon has no sink in the model's main runs, so any that stays shuts the face, and limits the growth by assumption. A lack of deposition by the precursor alone, or a window's upper end, is therefore no sign that it's stable. In the other limit, if its carbon can also become graphite with no barrier, which may be too easy, the precursor alone first goes on depositing at 225 °C in rev-vdW-DF2. Only bare C atoms and chains become graphite, so any other fragments can jam the face, and delay that by over 100 K. Near or below the simulated amounts of N*, DFT's layers rebuild the face or react, so their saturation is unsure, and a real face may go on reacting.", "rev-vdW-DF2": 498.0, "r²SCAN+rVV10": 523.0}, {"member": "Mo(PhEt)2", "note": "No temperature can be given in RPBE. Perhaps lower in rev-vdW-DF2 and r²SCAN+rVV10. At 475 to 525 °C in rev-vdW-DF2; 275 to 325, 500 and 550 °C in r²SCAN+rVV10; 500 °C in optB88-vdW the deposit rises in step with the precursor's dose, though the precursor alone deposits almost nothing. That run has only the shared steps, and may crowd the precursor's own O, N or Si differently, so either result may be false. As the precursor lands, a ligand already lets go of much of its hold on the metal, so its binding includes that, and its first barriers aren't those of the whole molecule. Whether a search finds such a form is partly chance, and can make similar precursors' binding differ by over 2 eV. The precursor's carbon has no sink in the model's main runs, so any that stays shuts the face, and limits the growth by assumption. A lack of deposition by the precursor alone, or a window's upper end, is therefore no sign that it's stable. In the other limit, if its carbon can also become graphite with no barrier, which may be too easy, the precursor alone first goes on depositing at 50 °C in rev-vdW-DF2. Only bare C atoms and chains become graphite, so any other fragments can jam the face, and delay that by over 100 K."}, {"member": "MoCp(CO)2(NO)", "note": "With shared crowding, 598 K. As the precursor lands, a ligand already lets go of much of its hold on the metal, so its binding includes that, and its first barriers aren't those of the whole molecule. Whether a search finds such a form is partly chance, and can make similar precursors' binding differ by over 2 eV. The precursor's carbon has no sink in the model's main runs, so any that stays shuts the face, and limits the growth by assumption. A lack of deposition by the precursor alone, or a window's upper end, is therefore no sign that it's stable. In the other limit, if its carbon can also become graphite with no barrier, which may be too easy, the precursor alone first goes on depositing at 300 °C in rev-vdW-DF2. Only bare C atoms and chains become graphite, so any other fragments can jam the face, and delay that by over 100 K. Near or below the simulated amounts of N* and O*, DFT's layers rebuild the face or react, so their saturation is unsure, and a real face may go on reacting.", "rev-vdW-DF2": 573.0, "r²SCAN+rVV10": 598.0, "optB88-vdW": 498.0, "RPBE": 673.0}, {"member": "MoH2Cp2", "note": "As the precursor lands, a ligand already lets go of much of its hold on the metal, so its binding includes that, and its first barriers aren't those of the whole molecule. Whether a search finds such a form is partly chance, and can make similar precursors' binding differ by over 2 eV. The precursor's carbon has no sink in the model's main runs, so any that stays shuts the face, and limits the growth by assumption. A lack of deposition by the precursor alone, or a window's upper end, is therefore no sign that it's stable. In the other limit, if its carbon can also become graphite with no barrier, which may be too easy, the precursor alone first goes on depositing at 125 °C in rev-vdW-DF2. Only bare C atoms and chains become graphite, so any other fragments can jam the face, and delay that by over 100 K.", "RPBE": 448.0}, {"member": "MoO2(acac)2", "note": "As the precursor lands, a ligand already lets go of much of its hold on the metal, so its binding includes that, and its first barriers aren't those of the whole molecule. Whether a search finds such a form is partly chance, and can make similar precursors' binding differ by over 2 eV. The precursor's carbon has no sink in the model's main runs, so any that stays shuts the face, and limits the growth by assumption. A lack of deposition by the precursor alone, or a window's upper end, is therefore no sign that it's stable. In the other limit, if its carbon can also become graphite with no barrier, which may be too easy, the precursor alone first goes on depositing at 475 °C in rev-vdW-DF2. Only bare C atoms and chains become graphite, so any other fragments can jam the face, and delay that by over 100 K. In rev-vdW-DF2 at 275 to 650 °C the cycles leave over 1.5 units of adsorbed oxide on each nm². Its crowding is from DFT's layers, which from 5 or 6 units a nm² are two storeys of linked oxide, so a real face may go on oxidising. Those curves are unsure among O*, and any oxyhalides keep their footprints. ", "rev-vdW-DF2": 748.0, "r²SCAN+rVV10": 773.0, "optB88-vdW": 548.0, "RPBE": 623.0}]}, {"quantity": "the width of the film's window of self-limited growth up to 400 °C, in K (25 for each temperature in it)", "methods_and_checks": ["Our own mean-field simulations of thermal ALD on one face of the film, every 25 °C from 50 to 650 °C, with rate constants from plane-wave DFT: rev-vdW-DF2's structures and vibrations, and each functional's single points. Doses are 10 Pa of the precursor for 2 s and 100 Pa of each co-reactant for 10 s. optB88-vdW is close kin to rev-vdW-DF2, and RPBE has no dispersion, which can give a molecule a false barrier to landing. The model has only the film's own surface and buries free carbon only where a quantity says so, so it can miss the decomposition that ends a real window. It assumes that by-products never return, so that an uphill cycle can run, that a dose of Si or B limits itself, and that just one layer of a compound film can react in a cycle, and mixes freely. It also assumes that H and a co-reactant's own species don't crowd the precursor's, though in DFT's layers they do. Many windows rest on that, so a note gives rev-vdW-DF2's value with shared crowding where it differs. Each cycle has its own list of steps, whose choice can change a carbon-bearing precursor's growth hundreds of times, and decide whether there is any. A full layer can jam, since a step's products need their whole size in it, which can give a false lack of growth. Growth can be very sensitive to those sizes: making one residue 7% smaller cut one cycle's a hundredfold, and giving fragments that differ only in H their own sizes, in place of one, moved some onsets by over 200 K, in several functionals alike. Growth counts as the film's where it's near its composition, the precursor doesn't go on depositing with its residues, and no one foreign solid stays favoured, with over one atom a nm² of its foreign elements on the face, through all the doses (in unlimited growth, the precursor's) of the last cycle, or of most of the last ones where they swing. One usually is after some dose, so a real film may be impure. Growth doesn't count as self-limited where a longer dose of the precursor, or of a co-reactant with Al or Zn, was found to raise the deposit steeply, to several layers. All four functionals put every checked deposition from a halide, a carbonyl or RuO4 too far uphill, by about half of its enthalpy's mean size, so a lack of growth, or etching, may be false even where they agree. This model missed our pass mark against published processes (70% of each outcome right, and temperatures within 50 K, better than guessing their median and 75% in order). So did an earlier version, whose cases guided its changes. It ran at its own doses, on flat faces, and is fitted to no case, but wasn't built blind to any. Growth counted, self-limited or not, at any temperature that the paper tried, unless one foreign solid stayed favoured. The figures are rev-vdW-DF2's. Its new cases are too few for a pass. Of 6 processes that grew the metal, it grew it in 3, but all of those are just old cases with one more dose. In 6 that grew an oxide or a nitride, it grew no metal, but nothing else either. For 7 precursors, its temperatures of decomposition were a mean 219 K from the published ones (42% of the absolute temperature; +162 K with its sign), or 120 K (23%; +40 K) if their carbon can become graphite, against 85 K for guessing their median. Many of the published ones are only upper bounds, and one is disputed. On the old cases, which are no test of the changes, it grew the metal in 19 of the 24 that did (RPBE in 4, and rev-vdW-DF2 in 2 if every adsorbate crowds every other), and wrongly in 3 of the 11 that didn't. It was off by 78 K (16%; +58 K) in 18 lowest reported temperatures of growth, against 47 K for guessing, and by 267 K (50%; +255 K) in 8 of decomposition, or 126 K (24%; +37 K) with graphite, against 86 K. Temperatures outside 50 to 650 °C count as those ends, and without graphite 9 of the 15 precursors didn't decompose below 650 °C. Most of the processes that grew the metal burn the ligands of Ru, Rh or Ir, and none confirms the model's growth from a chloride, or of a silicide or an aluminide. The model also missed our pass mark on published processes for Co, Cu, Ni, Pt, W and four nitrides, with no silicide or aluminide among them. They were listed beforehand, but the model was then changed after runs on closely related cycles, and a few weren't calculated. In rev-vdW-DF2 it grew the metal in 13 of 15 that did (7 if every adsorbate crowds every other, and 4 in RPBE), though two of those were only a Cu precursor's own decomposition. The count stayed at 13 until more of nitrogen's steps were added, which made it 14, but that came after these results had been seen, so the gain is no test. It grew the metal in just 2 of 12 more that had been set aside as poorer tests. It grew a conducting nitride in 2 of 10 that did, and only from 450 °C. Of 28 that gave an oxide, another nitride or nothing, it wrongly grew the conductor in 11 (4 with that crowding), and nothing in 14. With O₂ or O₃ as the only co-reactant, all 12 processes of Co, Cu, Ni and W really gave oxides, but it gave the metal in 7. It was off by a mean 122 K (23% of the absolute temperature; +89 K with its sign) in 11 lowest reported temperatures of growth, most of all on the nitrides, against 79 K for guessing their median. In 11 temperatures of decomposition, many only bounds and none on Cu or Ni, it was off by 264 K (51%; +264 K), or 135 K (26%; +84 K) with graphite, against 66 K. Those figures count as 650 °C the 2 that didn't grow below that, and the 7 that didn't decompose (1 with graphite)."], "members": [{"member": "Mo((CH3)3CN)2(N(CH3)2)2", "note": "The precursor's carbon has no sink in the model's main runs, so any that stays shuts the face, and limits the growth by assumption. A lack of deposition by the precursor alone, or a window's upper end, is therefore no sign that it's stable. In the other limit, if its carbon can also become graphite with no barrier, which may be too easy, the precursor alone first goes on depositing at 225 °C in rev-vdW-DF2. Only bare C atoms and chains become graphite, so any other fragments can jam the face, and delay that by over 100 K. At 225 to 250 °C in optB88-vdW the cycles don't settle, but swing, and their mean is given. Such swings need the model's uniform layer, and may not be real. Near or below the simulated amounts of N* and O*, DFT's layers rebuild the face or react, so their saturation is unsure, and a real face may go on reacting.", "rev-vdW-DF2": 0.0, "r²SCAN+rVV10": 0.0, "optB88-vdW": 0.0, "RPBE": 0.0}, {"member": "Mo(C6H6)2", "note": "The precursor's carbon has no sink in the model's main runs, so any that stays shuts the face, and limits the growth by assumption. A lack of deposition by the precursor alone, or a window's upper end, is therefore no sign that it's stable. In the other limit, if its carbon can also become graphite with no barrier, which may be too easy, the precursor alone first goes on depositing at 250 °C in rev-vdW-DF2. Only bare C atoms and chains become graphite, so any other fragments can jam the face, and delay that by over 100 K. Near or below the simulated amounts of O*, DFT's layers rebuild the face or react, so their saturation is unsure, and a real face may go on reacting.", "rev-vdW-DF2": 0.0, "r²SCAN+rVV10": 0.0, "optB88-vdW": 0.0, "RPBE": 0.0}, {"member": "Mo(CH2CHCH2)Cp(CO)2", "note": "As the precursor lands, a ligand already lets go of much of its hold on the metal, so its binding includes that, and its first barriers aren't those of the whole molecule. Whether a search finds such a form is partly chance, and can make similar precursors' binding differ by over 2 eV. The precursor's carbon has no sink in the model's main runs, so any that stays shuts the face, and limits the growth by assumption. A lack of deposition by the precursor alone, or a window's upper end, is therefore no sign that it's stable. In the other limit, if its carbon can also become graphite with no barrier, which may be too easy, the precursor alone first goes on depositing at 150 °C in rev-vdW-DF2. Only bare C atoms and chains become graphite, so any other fragments can jam the face, and delay that by over 100 K. At 175 to 200 °C in rev-vdW-DF2; 200 to 275 °C in r²SCAN+rVV10; 175 °C in optB88-vdW the cycles don't settle, but swing, and their mean is given. Such swings need the model's uniform layer, and may not be real. Near or below the simulated amounts of O*, DFT's layers rebuild the face or react, so their saturation is unsure, and a real face may go on reacting.", "rev-vdW-DF2": 0.0, "r²SCAN+rVV10": 0.0, "optB88-vdW": 0.0, "RPBE": 25.0}, {"member": "Mo(CO)6", "note": "At 200 °C in RPBE the deposit rises in step with the precursor's dose, though the precursor alone deposits almost nothing. That run has only the shared steps, and may crowd the precursor's own O, N or Si differently, so either result may be false. The precursor's carbon has no sink in the model's main runs, so any that stays shuts the face, and limits the growth by assumption. A lack of deposition by the precursor alone, or a window's upper end, is therefore no sign that it's stable. In the other limit, if its carbon can also become graphite with no barrier, which may be too easy, the precursor alone first goes on depositing at 100 °C in rev-vdW-DF2. Only bare C atoms and chains become graphite, so any other fragments can jam the face, and delay that by over 100 K. In r²SCAN+rVV10 the equations couldn't be integrated at some temperatures up to 400 °C, which count as giving no growth. At 50 °C in rev-vdW-DF2 the cycles don't settle, but swing, and their mean is given. Such swings need the model's uniform layer, and may not be real. Near or below the simulated amounts of O*, DFT's layers rebuild the face or react, so their saturation is unsure, and a real face may go on reacting.", "rev-vdW-DF2": 0.0, "r²SCAN+rVV10": 0.0, "optB88-vdW": 0.0, "RPBE": 0.0}, {"member": "Mo(N(CH3)2)4", "note": "The precursor's carbon has no sink in the model's main runs, so any that stays shuts the face, and limits the growth by assumption. A lack of deposition by the precursor alone, or a window's upper end, is therefore no sign that it's stable. In the other limit, if its carbon can also become graphite with no barrier, which may be too easy, the precursor alone first goes on depositing at 225 °C in rev-vdW-DF2. Only bare C atoms and chains become graphite, so any other fragments can jam the face, and delay that by over 100 K. At 175 °C in rev-vdW-DF2 the cycles don't settle, but swing, and their mean is given. Such swings need the model's uniform layer, and may not be real. Near or below the simulated amounts of N* and O*, DFT's layers rebuild the face or react, so their saturation is unsure, and a real face may go on reacting.", "rev-vdW-DF2": 0.0, "r²SCAN+rVV10": 0.0, "optB88-vdW": 0.0, "RPBE": 0.0}, {"member": "Mo(PhEt)2", "note": "At 475 to 525 °C in rev-vdW-DF2; 275 to 325, 500 and 550 °C in r²SCAN+rVV10; 500 °C in optB88-vdW the deposit rises in step with the precursor's dose, though the precursor alone deposits almost nothing. That run has only the shared steps, and may crowd the precursor's own O, N or Si differently, so either result may be false. As the precursor lands, a ligand already lets go of much of its hold on the metal, so its binding includes that, and its first barriers aren't those of the whole molecule. Whether a search finds such a form is partly chance, and can make similar precursors' binding differ by over 2 eV. The precursor's carbon has no sink in the model's main runs, so any that stays shuts the face, and limits the growth by assumption. A lack of deposition by the precursor alone, or a window's upper end, is therefore no sign that it's stable. In the other limit, if its carbon can also become graphite with no barrier, which may be too easy, the precursor alone first goes on depositing at 50 °C in rev-vdW-DF2. Only bare C atoms and chains become graphite, so any other fragments can jam the face, and delay that by over 100 K. Growth counts as self-limited at 125 °C in rev-vdW-DF2; 100 to 125 and 525 °C in r²SCAN+rVV10, though it's unlimited at a lower temperature. Only thresholds tell the two apart, so it may still rise in step with the dose. Near or below the simulated amounts of O*, DFT's layers rebuild the face or react, so their saturation is unsure, and a real face may go on reacting.", "rev-vdW-DF2": 0.0, "r²SCAN+rVV10": 0.0, "optB88-vdW": 0.0, "RPBE": 0.0}, {"member": "MoCl4", "note": "MoO2 leaves as fast as its vapour pressure in the model allows at 625 to 650 °C in RPBE. That rate is an upper bound, and the pressure can be several powers of ten off, so any etching, onset or end of growth there is unsure. At 225 °C in r²SCAN+rVV10 the cycles don't settle, but swing, and their mean is given. Such swings need the model's uniform layer, and may not be real. Near or below the simulated amounts of O*, DFT's layers rebuild the face or react, so their saturation is unsure, and a real face may go on reacting.", "rev-vdW-DF2": 0.0, "r²SCAN+rVV10": 0.0, "optB88-vdW": 0.0, "RPBE": 0.0}, {"member": "MoCl5", "note": "MoO2 leaves as fast as its vapour pressure in the model allows at 625 to 650 °C in RPBE. That rate is an upper bound, and the pressure can be several powers of ten off, so any etching, onset or end of growth there is unsure. Near or below the simulated amounts of Cl* and O*, DFT's layers rebuild the face or react, so their saturation is unsure, and a real face may go on reacting.", "rev-vdW-DF2": 0.0, "r²SCAN+rVV10": 0.0, "optB88-vdW": 0.0, "RPBE": 0.0}, {"member": "MoCp(CO)2(NO)", "note": "As the precursor lands, a ligand already lets go of much of its hold on the metal, so its binding includes that, and its first barriers aren't those of the whole molecule. Whether a search finds such a form is partly chance, and can make similar precursors' binding differ by over 2 eV. The precursor's carbon has no sink in the model's main runs, so any that stays shuts the face, and limits the growth by assumption. A lack of deposition by the precursor alone, or a window's upper end, is therefore no sign that it's stable. In the other limit, if its carbon can also become graphite with no barrier, which may be too easy, the precursor alone first goes on depositing at 300 °C in rev-vdW-DF2. Only bare C atoms and chains become graphite, so any other fragments can jam the face, and delay that by over 100 K. At 275 °C in r²SCAN+rVV10 the cycles don't settle, but swing, and their mean is given. Such swings need the model's uniform layer, and may not be real. Near or below the simulated amounts of N* and O*, DFT's layers rebuild the face or react, so their saturation is unsure, and a real face may go on reacting.", "rev-vdW-DF2": 0.0, "r²SCAN+rVV10": 0.0, "optB88-vdW": 0.0, "RPBE": 25.0}, {"member": "MoF6", "note": "MoO2 leaves as fast as its vapour pressure in the model allows at 625 to 650 °C in RPBE. That rate is an upper bound, and the pressure can be several powers of ten off, so any etching, onset or end of growth there is unsure. At 125 to 175 °C in rev-vdW-DF2; 150 °C in optB88-vdW the cycles don't settle, but swing, and their mean is given. Such swings need the model's uniform layer, and may not be real. Near or below the simulated amounts of F*, DFT's layers rebuild the face or react, so their saturation is unsure, and a real face may go on reacting.", "rev-vdW-DF2": 0.0, "r²SCAN+rVV10": 0.0, "optB88-vdW": 0.0, "RPBE": 0.0}, {"member": "MoH2Cp2", "note": "As the precursor lands, a ligand already lets go of much of its hold on the metal, so its binding includes that, and its first barriers aren't those of the whole molecule. Whether a search finds such a form is partly chance, and can make similar precursors' binding differ by over 2 eV. The precursor's carbon has no sink in the model's main runs, so any that stays shuts the face, and limits the growth by assumption. A lack of deposition by the precursor alone, or a window's upper end, is therefore no sign that it's stable. In the other limit, if its carbon can also become graphite with no barrier, which may be too easy, the precursor alone first goes on depositing at 125 °C in rev-vdW-DF2. Only bare C atoms and chains become graphite, so any other fragments can jam the face, and delay that by over 100 K. At 250 °C in rev-vdW-DF2; 150 °C in optB88-vdW the cycles don't settle, but swing, and their mean is given. Such swings need the model's uniform layer, and may not be real. Near or below the simulated amounts of O*, DFT's layers rebuild the face or react, so their saturation is unsure, and a real face may go on reacting.", "rev-vdW-DF2": 0.0, "r²SCAN+rVV10": 0.0, "optB88-vdW": 0.0, "RPBE": 25.0}, {"member": "MoO2(acac)2", "note": "With shared crowding, 25 K. As the precursor lands, a ligand already lets go of much of its hold on the metal, so its binding includes that, and its first barriers aren't those of the whole molecule. Whether a search finds such a form is partly chance, and can make similar precursors' binding differ by over 2 eV. The precursor's carbon has no sink in the model's main runs, so any that stays shuts the face, and limits the growth by assumption. A lack of deposition by the precursor alone, or a window's upper end, is therefore no sign that it's stable. In the other limit, if its carbon can also become graphite with no barrier, which may be too easy, the precursor alone first goes on depositing at 475 °C in rev-vdW-DF2. Only bare C atoms and chains become graphite, so any other fragments can jam the face, and delay that by over 100 K. MoO3 leaves as fast as its vapour pressure in the model allows at 625 to 650 °C in rev-vdW-DF2. That rate is an upper bound, and the pressure can be several powers of ten off, so any etching, onset or end of growth there is unsure. At 175 to 250 °C in rev-vdW-DF2; 225 to 250 °C in r²SCAN+rVV10 the cycles don't settle, but swing, and their mean is given. Such swings need the model's uniform layer, and may not be real. In rev-vdW-DF2 at 275 to 650 °C the cycles leave over 1.5 units of adsorbed oxide on each nm². Its crowding is from DFT's layers, which from 5 or 6 units a nm² are two storeys of linked oxide, so a real face may go on oxidising. Those curves are unsure among O*, and any oxyhalides keep their footprints. ", "rev-vdW-DF2": 0.0, "r²SCAN+rVV10": 0.0, "optB88-vdW": 0.0, "RPBE": 0.0}, {"member": "MoO2Br2", "note": "With shared crowding, 150 K. MoO2Br or MoO3 leaves as fast as its vapour pressure in the model allows at 625 to 650 °C in rev-vdW-DF2; 525 to 550 °C in r²SCAN+rVV10; 500 to 550 °C in optB88-vdW. That rate is an upper bound, and the pressure can be several powers of ten off, so any etching, onset or end of growth there is unsure. At 275 °C in rev-vdW-DF2 the cycles don't settle, but swing, and their mean is given. Such swings need the model's uniform layer, and may not be real. Up to 400 °C the film is etched as MoO2Br in only some functionals (400 °C in RPBE), so that may be their error. At 400 °C that gas's vapour pressure is about 1e-7 Pa in rev-vdW-DF2, 1e-9 Pa in r²SCAN+rVV10, 1e-8 Pa in optB88-vdW and 1e3 Pa in RPBE. In rev-vdW-DF2 at 300 to 650 °C the cycles leave over 1.5 units of adsorbed oxide on each nm². Its crowding is from DFT's layers, which from 5 or 6 units a nm² are two storeys of linked oxide, so a real face may go on oxidising. Those curves are unsure among O*, and any oxyhalides keep their footprints. ", "rev-vdW-DF2": 0.0, "r²SCAN+rVV10": 0.0, "optB88-vdW": 0.0, "RPBE": 0.0}, {"member": "MoO2Cl2", "note": "With shared crowding, 100 K. MoO2Cl or MoO3 leaves as fast as its vapour pressure in the model allows at 625 to 650 °C in rev-vdW-DF2; 500 °C in r²SCAN+rVV10; 475 to 525 °C in optB88-vdW. That rate is an upper bound, and the pressure can be several powers of ten off, so any etching, onset or end of growth there is unsure. At 275 °C in rev-vdW-DF2; 275 to 300 °C in r²SCAN+rVV10 the cycles don't settle, but swing, and their mean is given. Such swings need the model's uniform layer, and may not be real. Up to 400 °C the film is etched as MoO2Cl in only some functionals (400 °C in RPBE), so that may be their error. At 400 °C that gas's vapour pressure is about 1e-7 Pa in rev-vdW-DF2, 1e-8 Pa in r²SCAN+rVV10, 1e-8 Pa in optB88-vdW and 1e3 Pa in RPBE. In rev-vdW-DF2 at 300 to 650 °C the cycles leave over 1.5 units of adsorbed oxide on each nm². Its crowding is from DFT's layers, which from 5 or 6 units a nm² are two storeys of linked oxide, so a real face may go on oxidising. Those curves are unsure among O*, and any oxyhalides keep their footprints. ", "rev-vdW-DF2": 0.0, "r²SCAN+rVV10": 0.0, "optB88-vdW": 0.0, "RPBE": 0.0}, {"member": "MoO2I2", "note": "MoO2I or MoO3 leaves as fast as its vapour pressure in the model allows at 550 and 625 to 650 °C in rev-vdW-DF2; 550 to 650 °C in optB88-vdW. That rate is an upper bound, and the pressure can be several powers of ten off, so any etching, onset or end of growth there is unsure. In rev-vdW-DF2 MoO2I2's dose is over 10,000 times its vapour pressure at 50 to 75 °C, so it would probably just condense there. The model doesn't let it, so any growth there may be false. In rev-vdW-DF2 at 250 to 650 °C the cycles leave over 1.5 units of adsorbed oxide on each nm². Its crowding is from DFT's layers, which from 5 or 6 units a nm² are two storeys of linked oxide, so a real face may go on oxidising. Those curves are unsure among O*, and any oxyhalides keep their footprints. ", "rev-vdW-DF2": 0.0, "r²SCAN+rVV10": 0.0, "optB88-vdW": 0.0, "RPBE": 0.0}, {"member": "MoOCl4", "note": "MoO3 leaves as fast as its vapour pressure in the model allows at 625 to 650 °C in rev-vdW-DF2. That rate is an upper bound, and the pressure can be several powers of ten off, so any etching, onset or end of growth there is unsure. In rev-vdW-DF2 at 325 to 650 °C the cycles leave over 1.5 units of adsorbed oxide on each nm². Its crowding is from DFT's layers, which from 5 or 6 units a nm² are two storeys of linked oxide, so a real face may go on oxidising. Those curves are unsure among O*, and any oxyhalides keep their footprints. Near or below the simulated amounts of Cl*, DFT's layers rebuild the face or react, so their saturation is unsure, and a real face may go on reacting.", "rev-vdW-DF2": 0.0, "r²SCAN+rVV10": 0.0, "optB88-vdW": 0.0, "RPBE": 0.0}], "agreement": {"margin": 25.0, "all methods but RPBE": {"on_each_member's_sign": {"agree": 0, "disagree": 0, "too_close_to_tell": 16}, "on_each_pair's_order": {"agree": 0, "disagree": 0, "too_close_to_tell": 120}}, "all methods": {"on_each_member's_sign": {"agree": 0, "disagree": 0, "too_close_to_tell": 16}, "on_each_pair's_order": {"agree": 0, "disagree": 0, "too_close_to_tell": 120}}, "r²SCAN+rVV10 against rev-vdW-DF2": {"on_each_member's_sign": {"agree": 0, "disagree": 0, "too_close_to_tell": 16}, "on_each_pair's_order": {"agree": 0, "disagree": 0, "too_close_to_tell": 120}, "mean_difference": 0.0, "mean_absolute_difference_as_percent_of_the_mean_size": null, "mean_absolute_difference_in_changes_between_members_as_percent_of_their_mean_size": null}, "optB88-vdW against rev-vdW-DF2": {"on_each_member's_sign": {"agree": 0, "disagree": 0, "too_close_to_tell": 16}, "on_each_pair's_order": {"agree": 0, "disagree": 0, "too_close_to_tell": 120}, "mean_difference": 0.0, "mean_absolute_difference_as_percent_of_the_mean_size": null, "mean_absolute_difference_in_changes_between_members_as_percent_of_their_mean_size": null}, "RPBE against rev-vdW-DF2": {"on_each_member's_sign": {"agree": 0, "disagree": 0, "too_close_to_tell": 16}, "on_each_pair's_order": {"agree": 0, "disagree": 0, "too_close_to_tell": 120}, "mean_difference": 4.69, "mean_absolute_difference_as_percent_of_the_mean_size": null, "mean_absolute_difference_in_changes_between_members_as_percent_of_their_mean_size": null}}}]}